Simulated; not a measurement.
{"reaction": "TaI5 + (CH3)2NNH2 → Ta(CH3N(CH3)NH)I4 + HI", "what": "Protolysis in the gas: the CH3N(CH3)NH of (CH3)2NNH2 takes the place of I on Ta, and that leaves with its H.", "about": "One reaction of two uncharged molecules in the gas. The first is a precursor for atomic layer or chemical vapour deposition, a fragment of one or the product of its earlier exchanges, and the other a co-reactant, etchant, by-product or radical that it may meet. Such reactions run where doses overlap, and are only analogues of those on a surface. The reaction was listed by rule, so the same pair may react faster in another way, and its molecules may never have been made. Each is taken as a monomer, though some, such as BH3 and many of Al's, dimerise. Formulas show which atoms are joined, and no multiple bonds.", "method": {"program": "PySCF 2.15.1, in Gaussian basis sets with density fitting. Elements beyond Kr have scalar-relativistic core potentials, and lighter ones no relativity.", "search": "The learned potential OrbMol-v2 searched each molecule's shapes, conformers and spins. It sought the path from random guesses with the bonds half made, and by drawing the free molecules together, and followed each saddle down on both sides. Isomers of one complex are taken to interconvert freely.", "structures": "The lowest few forms of each molecule and the lowest path's saddles were relaxed in ωB97X-D3(BJ), in def2-TZVP with def2-SVP on C and H. So were that path's intermediates, and the reactants' complex and the deepest one where the potential binds them by over 34 kJ/mol, in one whole spin. That functional also gave the harmonic vibrations (by finite differences), the dipoles, the Mayer bond orders and the Hirshfeld charges, whose free atoms are spherical, spin-restricted Hartree–Fock ones.", "energies": "Single points on those structures in def2-TZVPD, with no counterpoise correction. ωB97M-V is the main method, and each molecule has the spin that is lowest in it. Open shells are unrestricted, and so is a singlet saddle, pair's complex or molecule with a partly filled d shell, where ωB97X-D3(BJ) finds that lower. Those states were tested for stability only in that functional, from which the others start. The d⁰ molecules of Cr, Ru and Os were tested too, unless a doubt says otherwise, but are taken as open shells only where all four functionals prefer that by 8 kJ/mol or more, since exact exchange favours it. Other singlet molecules are restricted and untested. r²SCAN has no exact exchange, and usually puts barriers too low. Spin–orbit coupling is left out, but for the levels of free O, OH and halogen atoms, which are from separate first-order PBE0 runs in our DFT code.", "thermal_terms": "Ideal gases at 1 bar, of rigid rotors with unscaled harmonic vibrations, each in one conformer. The entropy of modes under about 100 cm⁻¹ is damped by Grimme's formula. All the methods share these terms.", "rates": "Transition-state theory from the free reactants over each saddle, with Eckart's tunnelling. That is in series with their meeting, as hard spheres 5 Å across, and with the products' parting, by detailed balance with such a meeting (or for a single product, with its falling apart at kT/h). They're forward rates, in the limit of high pressure, with any complex in a steady state. An error of 10 kJ/mol changes one eightfold at 300 °C. The shared entropies' error can be tenfold too, and isn't in the spread."}, "known_errors": ["Against measurements on small molecules, ωB97M-V missed three of our five marks. Its reaction enthalpies are off by 7 kJ/mol on average (8%) in 27 cases with no transition metal, which passed, and by 20 (24%) in 14 with one, which missed. Its 16 rates of abstraction are off threefold on average, which passed. Its 12 other rates are off twentyfold, and their changes between like cases by 106%, which missed. The worst are its only two of transition metals: Ti(NMe2)4 with NH3 is ten million times too slow, for no known reason, and Fe(CO)4 with H2, which changes spin, 20,000 times too fast. Its 20 activation energies are off by 7 kJ/mol (42%), which missed. In that order CCSD(T), which lacks that Ti case, is off by 6%, 16%, elevenfold, eightfold and 21%. Four more cases have no calculated rate. Nearly all the rates are of silanes and germanes, and none is of Mo, W, Ru, Rh or Ir, nor of an exchange between centres, a silylation, an addition to an oxo or a transfer of O.", "In 47 random cases with a rate, most of them small, a separate search from other random starts gave one over ten times higher in 1 (2%), by 300,000 times, and over ten times lower in 2.", "DFT refines only the potential's lowest saddle for a stage, unless that fails. "], "molecules": {"TaI5": {"spin": "singlet", "reacting_bonds": ["Ta–I 2.61 Å, order 1.26"], "charges_e": ["Ta +0.34"], "dipole_D": 0.01, "symmetry_number": 6}, "(CH3)2NNH2": {"spin": "singlet", "reacting_bonds": ["H–N 1.01 Å, order 0.99"], "dipole_D": 1.7, "symmetry_number": 1}, "Ta(CH3N(CH3)NH)I4": {"spin": "singlet", "reacting_bonds": ["Ta–N 1.92 Å, order 1.23; summed over that group's 2 donor atoms, 1.73"], "charges_e": ["Ta +0.44"], "dipole_D": 7.17, "symmetry_number": 1}, "HI": {"spin": "singlet", "reacting_bonds": ["H–I 1.61 Å, order 0.99"], "dipole_D": 0.51, "symmetry_number": 1}}, "reaction_enthalpy_at_298_K_kJ_mol": {"ωB97M-V": -56.9, "PW6B95-D3(BJ)": -35.0, "PBE0-D3(BJ)": -36.7, "r²SCAN-D4": -33.4, "range": "23.5 kJ/mol, 58% of their mean size", "signs": "agree"}, "of_which_zero_point_kJ_mol": -13.2, "reaction_entropy_at_298_K_J_mol_K": -24.5, "ωB97M-V_reaction_free_energy_at_1_bar_kJ_mol": {"100 °C": -47.8, "200 °C": -45.6, "300 °C": -43.7, "400 °C": -42.0}, "paths": [{"whole_spin": "singlet", "tries": 152, "path": "The lowest found. A lower one may exist.", "stages": [{"saddle_between": "the reactants' complex and an intermediate that of the reacting bonds has only the old H–N and the new Ta–N, by descents in DFT", "imaginary_mode_cm-1": "65i", "enthalpy_over_the_free_reactants_at_298_K_kJ_mol": {"ωB97M-V": -10.5, "PW6B95-D3(BJ)": -7.4, "PBE0-D3(BJ)": -12.9, "r²SCAN-D4": -8.5, "range": "5.5 kJ/mol, 56% of their mean size", "signs": "agree"}, "of_which_zero_point_kJ_mol": 2.7, "entropy_at_298_K_J_mol_K": -191.6, "parting": ["Ta–I 4.00 Å, order 0.21", "H–N 1.10 Å, order 0.68"], "forming": ["Ta–N 2.13 Å, order 0.70; summed over that group's 2 donor atoms, 1.11", "H–I 2.13 Å, order 0.44"], "charge_on_the_first_reactants_atoms_e": -0.4, "structure_Å": "Ta 0.00 0.00 0.00; I 2.43 0.65 -0.62; I 0.61 -2.54 -0.32; I -0.35 -0.41 2.58; I 0.15 -0.72 -3.93; I -0.53 2.61 0.56; C -3.21 -0.06 0.22; H -2.88 0.84 0.75; H -4.08 0.17 -0.42; H -3.48 -0.82 0.96; N -2.11 -0.60 -0.60; C -2.53 -1.82 -1.33; H -1.75 -2.10 -2.05; H -3.48 -1.62 -1.86; H -2.66 -2.62 -0.59; N -1.51 0.37 -1.46; H -1.18 -0.02 -2.42; H -2.02 1.25 -1.52"}, {"imaginary_mode_cm-1": "389i", "enthalpy_over_the_free_reactants_at_298_K_kJ_mol": {"ωB97M-V": -38.3, "PW6B95-D3(BJ)": -30.9, "PBE0-D3(BJ)": -41.9, "r²SCAN-D4": -41.0, "range": "11.0 kJ/mol, 29% of their mean size", "signs": "agree"}, "of_which_zero_point_kJ_mol": -9.2, "entropy_at_298_K_J_mol_K": -187.2, "parting": ["Ta–I 4.87 Å, order 0.03", "H–N 1.46 Å, order 0.20"], "forming": ["Ta–N 2.09 Å, order 0.80; summed over that group's 2 donor atoms, 1.31", "H–I 1.76 Å, order 0.80"], "charge_on_the_first_reactants_atoms_e": -0.24, "structure_Å": "Ta 0.00 0.00 0.00; I -1.10 1.68 1.69; I 1.16 -0.27 -2.40; I 2.38 0.94 0.77; I -4.19 2.33 -0.86; I 0.39 -2.26 1.29; C -3.08 -1.06 0.35; H -2.92 -1.92 1.01; H -4.00 -1.18 -0.24; H -3.15 -0.15 0.95; N -1.92 -0.98 -0.56; C -1.91 -2.13 -1.48; H -1.04 -2.07 -2.15; H -1.83 -3.04 -0.88; H -2.84 -2.14 -2.07; N -1.72 0.29 -1.17; H -1.66 0.21 -2.18; H -2.80 1.25 -0.96"}], "lowest_complexes_found": [{"what": "the reactants' complex", "enthalpy_over_the_free_reactants_at_298_K_kJ_mol": {"ωB97M-V": -107.9, "PW6B95-D3(BJ)": -104.4, "PBE0-D3(BJ)": -102.4, "r²SCAN-D4": -93.6, "range": "14.3 kJ/mol, 14% of their mean size", "signs": "agree"}, "entropy_at_298_K_J_mol_K": -179.3, "parting": ["Ta–I 2.68 Å, order 1.18", "H–N 1.02 Å, order 0.95"], "forming": ["Ta–N 2.37 Å, order 0.41", "H–I 2.83 Å, order 0.00"], "charge_on_the_first_reactants_atoms_e": -0.2}, {"what": "an intermediate that of the reacting bonds has only the old H–N and the new Ta–N", "enthalpy_over_the_free_reactants_at_298_K_kJ_mol": {"ωB97M-V": -37.0, "PW6B95-D3(BJ)": -35.8, "PBE0-D3(BJ)": -45.0, "r²SCAN-D4": -43.1, "range": "9.2 kJ/mol, 23% of their mean size", "signs": "agree"}, "entropy_at_298_K_J_mol_K": -184.1, "parting": ["Ta–I 4.87 Å, order 0.06", "H–N 1.10 Å, order 0.66"], "forming": ["Ta–N 2.17 Å, order 0.65; summed over that group's 2 donor atoms, 1.15", "H–I 2.12 Å, order 0.55"], "charge_on_the_first_reactants_atoms_e": -0.37}]}], "rates": {"°C": [100, 200, 300, 400], "log10_rate_constant_cm3_per_molecule_and_s": {"ωB97M-V": [-15.0, -15.2, -15.2, -15.3], "PW6B95-D3(BJ)": [-15.4, -15.5, -15.5, -15.5], "PBE0-D3(BJ)": [-14.7, -14.9, -15.0, -15.1], "r²SCAN-D4": [-15.3, -15.4, -15.4, -15.4], "range": [0.7, 0.6, 0.5, 0.4]}, "ωB97M-V_log10_chance_per_collision": [-5.5, -5.7, -5.8, -5.9], "ωB97M-V_limited_at_300_°C_by": "a saddle", "ωB97M-V_tunnelling_factor_at_the_highest_saddle": [1.0, 1.0, 1.0, 1.0]}, "doubts": ["Some of these results are doubtful; see the notes after them."], "notes_on_the_results": {"doubts": ["Its highest saddle lies below the free reactants in electronic energy, where transition-state theory overstates the rate. No barrier was sought on the way into the complex before it."]}, "run_times": ["search over shapes, conformers and spins, with the learned potential OrbMol-v2, 4 runs (2 to 16 atoms): 7 to 60 s each on 4 vCPUs (AMD EPYC, Intel Xeon).", "ωB97X-D3(BJ) relaxations and vibrations, and single points in four functionals, in PySCF (6 atoms): 1,069 s on 8 vCPUs (AMD EPYC).", "ωB97X-D3(BJ) relaxations and vibrations, and single points in four functionals, in PySCF, 2 runs (2 to 12 atoms): 11 to 291 s each on 4 vCPUs (AMD EPYC).", "ωB97X-D3(BJ) relaxations and vibrations, and single points in four functionals, in PySCF (16 atoms): 2,820 s on 16 vCPUs (AMD EPYC).", "search for a reaction's path, with the learned potential OrbMol-v2, 2 runs (18 atoms): 603 to 690 s each on 16 vCPUs (AMD EPYC).", "ωB97X-D3(BJ) saddle search and vibrations, and single points in four functionals, in PySCF, 2 runs (18 atoms): 4,454 to 12,513 s each on 16 vCPUs (AMD EPYC, Intel Xeon).", "ωB97X-D3(BJ) relaxation of a complex, its vibrations, and single points in four functionals, in PySCF, 2 runs (18 atoms): 3,911 to 4,182 s each on 16 vCPUs (Intel Xeon)."]}